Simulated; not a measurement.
{"series": "Ordered monolayers: R = pentafluorophenyl; bare Ni(111); 3.21 molecules per nm²", "what_changes": "the head", "about": "These values are gathered from the members' own records, and the series may have further members that aren't given here. A pair of members is compared in the methods that have both. The methods disagree on it if two put it in opposite orders, each by more than any stated margin, and it's otherwise too close to tell if one is within that margin. Signs are counted likewise. A percentage is null where the mean size is within the margin. Agreement between methods doesn't show that they're right.", "quantities": [{"quantity": "the energy of the equation, per molecule, in eV", "methods_and_checks": ["Plane-wave PAW DFT in VASP 6.6.1, at 0 K with no vibrations. rev-vdW-DF2 relaxed the structures, and r²SCAN+rVV10, optB88-vdW and BEEF-vdW are single points on those. These calculations missed our marks against measured monolayers, as their changes of work function are off by 69 to 87%, mostly too negative, and their energies are unchecked. A second, harder search of 55 random layers found a packing over 0.1 eV lower for 3 of them, by up to 0.3 eV (16%). It moved their changes of work function, which depend strongly on the packing, by about 0.14 eV (12%) on average, and by up to 1.6 eV."], "members": [{"member": "R–COOH → RCOO* + ½ H₂", "rev-vdW-DF2": -1.28, "r²SCAN+rVV10": -1.7, "optB88-vdW": -1.55, "BEEF-vdW": -1.0}, {"member": "R–PO(OH)₂ → RPO₃H* + ½ H₂", "rev-vdW-DF2": -1.86, "r²SCAN+rVV10": -2.43, "optB88-vdW": -2.17, "BEEF-vdW": -1.37}, {"member": "R–SH → RS* + ½ H₂", "rev-vdW-DF2": -1.95, "r²SCAN+rVV10": -2.24, "optB88-vdW": -2.07, "BEEF-vdW": -1.42}], "agreement": {"margin": 0.1, "all methods": {"on_each_member's_sign": {"agree": 3, "disagree": 0}, "on_each_pair's_order": {"agree": 2, "disagree": 0, "too_close_to_tell": 1}}, "r²SCAN+rVV10 against rev-vdW-DF2": {"on_each_member's_sign": {"agree": 3, "disagree": 0}, "on_each_pair's_order": {"agree": 2, "disagree": 0, "too_close_to_tell": 1}, "mean_difference": -0.427, "mean_absolute_difference_as_percent_of_the_mean_size": 25.1, "mean_absolute_difference_in_changes_between_members_as_percent_of_their_mean_size": 41.8}, "optB88-vdW against rev-vdW-DF2": {"on_each_member's_sign": {"agree": 3, "disagree": 0}, "on_each_pair's_order": {"agree": 2, "disagree": 0, "too_close_to_tell": 1}, "mean_difference": -0.233, "mean_absolute_difference_as_percent_of_the_mean_size": 13.8, "mean_absolute_difference_in_changes_between_members_as_percent_of_their_mean_size": 28.4}, "BEEF-vdW against rev-vdW-DF2": {"on_each_member's_sign": {"agree": 3, "disagree": 0}, "on_each_pair's_order": {"agree": 2, "disagree": 0, "too_close_to_tell": 1}, "mean_difference": 0.433, "mean_absolute_difference_as_percent_of_the_mean_size": 25.5, "mean_absolute_difference_in_changes_between_members_as_percent_of_their_mean_size": 37.3}}}, {"quantity": "the change of work function, in eV", "methods_and_checks": ["Plane-wave PAW DFT in VASP 6.6.1, at 0 K with no vibrations. rev-vdW-DF2 relaxed the structures, and r²SCAN+rVV10, optB88-vdW and BEEF-vdW are single points on those. These calculations missed our marks against measured monolayers, as their changes of work function are off by 69 to 87%, mostly too negative, and their energies are unchecked. A second, harder search of 55 random layers found a packing over 0.1 eV lower for 3 of them, by up to 0.3 eV (16%). It moved their changes of work function, which depend strongly on the packing, by about 0.14 eV (12%) on average, and by up to 1.6 eV."], "members": [{"member": "R–COOH → RCOO* + ½ H₂", "rev-vdW-DF2": 0.08, "r²SCAN+rVV10": 0.13, "optB88-vdW": 0.13, "BEEF-vdW": 0.27}, {"member": "R–PO(OH)₂ → RPO₃H* + ½ H₂", "rev-vdW-DF2": -0.47, "r²SCAN+rVV10": -0.46, "optB88-vdW": -0.41, "BEEF-vdW": -0.29}, {"member": "R–SH → RS* + ½ H₂", "rev-vdW-DF2": -0.16, "r²SCAN+rVV10": -0.06, "optB88-vdW": -0.1, "BEEF-vdW": 0.04}], "agreement": {"margin": 0.3, "all methods": {"on_each_member's_sign": {"agree": 0, "disagree": 0, "too_close_to_tell": 3}, "on_each_pair's_order": {"agree": 2, "disagree": 0, "too_close_to_tell": 1}}, "r²SCAN+rVV10 against rev-vdW-DF2": {"on_each_member's_sign": {"agree": 1, "disagree": 0, "too_close_to_tell": 2}, "on_each_pair's_order": {"agree": 2, "disagree": 0, "too_close_to_tell": 1}, "mean_difference": 0.0533, "mean_absolute_difference_as_percent_of_the_mean_size": null, "mean_absolute_difference_in_changes_between_members_as_percent_of_their_mean_size": 16.4}, "optB88-vdW against rev-vdW-DF2": {"on_each_member's_sign": {"agree": 1, "disagree": 0, "too_close_to_tell": 2}, "on_each_pair's_order": {"agree": 2, "disagree": 0, "too_close_to_tell": 1}, "mean_difference": 0.0567, "mean_absolute_difference_as_percent_of_the_mean_size": null, "mean_absolute_difference_in_changes_between_members_as_percent_of_their_mean_size": 1.8}, "BEEF-vdW against rev-vdW-DF2": {"on_each_member's_sign": {"agree": 0, "disagree": 0, "too_close_to_tell": 3}, "on_each_pair's_order": {"agree": 2, "disagree": 0, "too_close_to_tell": 1}, "mean_difference": 0.19, "mean_absolute_difference_as_percent_of_the_mean_size": null, "mean_absolute_difference_in_changes_between_members_as_percent_of_their_mean_size": 3.6}}}]}